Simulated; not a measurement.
{"series": "Ordered monolayers: R = octyl; bare Cu(111); 4.55 molecules per nm²", "what_changes": "the head", "about": "These values are gathered from the members' own records, and the series may have further members that aren't given here. A pair of members is compared in the methods that have both. The methods disagree on it if two put it in opposite orders, each by more than any stated margin, and it's otherwise too close to tell if one is within that margin. Signs are counted likewise. A percentage is null where the mean size is within the margin. Agreement between methods doesn't show that they're right.", "quantities": [{"quantity": "the energy of the equation, per molecule, in eV", "methods_and_checks": ["Plane-wave PAW DFT in VASP 6.6.1, at 0 K with no vibrations. rev-vdW-DF2 relaxed the structures, and r²SCAN+rVV10, optB88-vdW and BEEF-vdW are single points on those. These calculations missed our marks against measured monolayers, as their changes of work function are off by 69 to 87%, mostly too negative, and their energies are unchecked. A second, harder search of 55 random layers found a packing over 0.1 eV lower for 3 of them, by up to 0.3 eV (16%). It moved their changes of work function, which depend strongly on the packing, by about 0.14 eV (12%) on average, and by up to 1.6 eV."], "members": [{"member": "R–COOH → RCOO* + ½ H₂", "rev-vdW-DF2": -1.22, "r²SCAN+rVV10": -1.42, "optB88-vdW": -1.6, "BEEF-vdW": -0.96}, {"member": "R–C≡CH → RCC* + ½ H₂", "rev-vdW-DF2": -1.27, "r²SCAN+rVV10": -1.52, "optB88-vdW": -1.51, "BEEF-vdW": -0.73}, {"member": "R–NH₂ → RNH₂*", "rev-vdW-DF2": -1.17, "r²SCAN+rVV10": -1.3, "optB88-vdW": -1.46, "BEEF-vdW": -0.8}, {"member": "R–OH → RO* + ½ H₂", "rev-vdW-DF2": -0.79, "r²SCAN+rVV10": -0.99, "optB88-vdW": -1.11, "BEEF-vdW": -0.36}, {"member": "R–PO(OH)₂ → RPO₃* + H₂", "rev-vdW-DF2": -1.2, "r²SCAN+rVV10": -1.53, "optB88-vdW": -1.67, "BEEF-vdW": -0.7}, {"member": "R–PO(OH)₂ → RPO₃H* + ½ H₂", "rev-vdW-DF2": -1.93, "r²SCAN+rVV10": -2.19, "optB88-vdW": -2.31, "BEEF-vdW": -1.47}, {"member": "R–SH → RS* + ½ H₂", "rev-vdW-DF2": -1.71, "r²SCAN+rVV10": -1.91, "optB88-vdW": -1.96, "BEEF-vdW": -1.22}], "agreement": {"margin": 0.1, "all methods": {"on_each_member's_sign": {"agree": 7, "disagree": 0}, "on_each_pair's_order": {"agree": 15, "disagree": 1, "too_close_to_tell": 5}}, "r²SCAN+rVV10 against rev-vdW-DF2": {"on_each_member's_sign": {"agree": 7, "disagree": 0}, "on_each_pair's_order": {"agree": 15, "disagree": 0, "too_close_to_tell": 6}, "mean_difference": -0.224, "mean_absolute_difference_as_percent_of_the_mean_size": 16.9, "mean_absolute_difference_in_changes_between_members_as_percent_of_their_mean_size": 16.8}, "optB88-vdW against rev-vdW-DF2": {"on_each_member's_sign": {"agree": 7, "disagree": 0}, "on_each_pair's_order": {"agree": 15, "disagree": 0, "too_close_to_tell": 6}, "mean_difference": -0.333, "mean_absolute_difference_as_percent_of_the_mean_size": 25.1, "mean_absolute_difference_in_changes_between_members_as_percent_of_their_mean_size": 22.8}, "BEEF-vdW against rev-vdW-DF2": {"on_each_member's_sign": {"agree": 7, "disagree": 0}, "on_each_pair's_order": {"agree": 15, "disagree": 0, "too_close_to_tell": 6}, "mean_difference": 0.436, "mean_absolute_difference_as_percent_of_the_mean_size": 32.8, "mean_absolute_difference_in_changes_between_members_as_percent_of_their_mean_size": 25.4}}}, {"quantity": "the change of work function, in eV", "methods_and_checks": ["Plane-wave PAW DFT in VASP 6.6.1, at 0 K with no vibrations. rev-vdW-DF2 relaxed the structures, and r²SCAN+rVV10, optB88-vdW and BEEF-vdW are single points on those. These calculations missed our marks against measured monolayers, as their changes of work function are off by 69 to 87%, mostly too negative, and their energies are unchecked. A second, harder search of 55 random layers found a packing over 0.1 eV lower for 3 of them, by up to 0.3 eV (16%). It moved their changes of work function, which depend strongly on the packing, by about 0.14 eV (12%) on average, and by up to 1.6 eV."], "members": [{"member": "R–COOH → RCOO* + ½ H₂", "rev-vdW-DF2": -1.06, "r²SCAN+rVV10": -1.11, "optB88-vdW": -1.03, "BEEF-vdW": -0.87}, {"member": "R–C≡CH → RCC* + ½ H₂", "rev-vdW-DF2": -1.98, "r²SCAN+rVV10": -2.06, "optB88-vdW": -1.98, "BEEF-vdW": -1.84}, {"member": "R–NH₂ → RNH₂*", "rev-vdW-DF2": -2.81, "r²SCAN+rVV10": -2.9, "optB88-vdW": -2.76, "BEEF-vdW": -2.74}, {"member": "R–OH → RO* + ½ H₂", "rev-vdW-DF2": -1.64, "r²SCAN+rVV10": -1.67, "optB88-vdW": -1.56, "BEEF-vdW": -1.47}, {"member": "R–PO(OH)₂ → RPO₃* + H₂", "rev-vdW-DF2": -1.18, "r²SCAN+rVV10": -1.18, "optB88-vdW": -1.11, "BEEF-vdW": -0.95}, {"member": "R–PO(OH)₂ → RPO₃H* + ½ H₂", "rev-vdW-DF2": -1.15, "r²SCAN+rVV10": -1.2, "optB88-vdW": -1.08, "BEEF-vdW": -0.98}, {"member": "R–SH → RS* + ½ H₂", "rev-vdW-DF2": -1.07, "r²SCAN+rVV10": -1.1, "optB88-vdW": -1.04, "BEEF-vdW": -0.9}], "agreement": {"margin": 0.3, "all methods": {"on_each_member's_sign": {"agree": 7, "disagree": 0}, "on_each_pair's_order": {"agree": 15, "disagree": 0, "too_close_to_tell": 6}}, "r²SCAN+rVV10 against rev-vdW-DF2": {"on_each_member's_sign": {"agree": 7, "disagree": 0}, "on_each_pair's_order": {"agree": 15, "disagree": 0, "too_close_to_tell": 6}, "mean_difference": -0.0471, "mean_absolute_difference_as_percent_of_the_mean_size": 3.0, "mean_absolute_difference_in_changes_between_members_as_percent_of_their_mean_size": 5.2}, "optB88-vdW against rev-vdW-DF2": {"on_each_member's_sign": {"agree": 7, "disagree": 0}, "on_each_pair's_order": {"agree": 15, "disagree": 0, "too_close_to_tell": 6}, "mean_difference": 0.0471, "mean_absolute_difference_as_percent_of_the_mean_size": 3.0, "mean_absolute_difference_in_changes_between_members_as_percent_of_their_mean_size": 4.8}, "BEEF-vdW against rev-vdW-DF2": {"on_each_member's_sign": {"agree": 7, "disagree": 0}, "on_each_pair's_order": {"agree": 15, "disagree": 0, "too_close_to_tell": 6}, "mean_difference": 0.163, "mean_absolute_difference_as_percent_of_the_mean_size": 10.5, "mean_absolute_difference_in_changes_between_members_as_percent_of_their_mean_size": 7.7}}}]}